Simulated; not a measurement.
{"series": "Adsorption of GaMe3 on monoclinic HfO₂(-111), beyond DFT", "what_changes": "how the surface is ended", "about": "These values are gathered from the members' own records, and the series may have further members that aren't given here. A pair of members is compared in the methods that have both. The methods disagree on it if two put it in opposite orders, each by more than any stated margin, and it's otherwise too close to tell if one is within that margin. Signs are counted likewise. A percentage is null where the mean size is within the margin. Agreement between methods doesn't show that they're right.", "quantities": [{"quantity": "adsorption energy, in eV", "methods_and_checks": ["Plane-wave PAW DFT, with one adsorbate in a periodic slab's cell. A learned potential proposed the poses, r²SCAN+rVV10 relaxed the best, and the other functionals took its lowest structure, which they relaxed again on metals and left as it was elsewhere, so another form may be lower in them. Each value is for the lowest structure found in which the adsorbate stays whole, counted from the clean slab and the free adsorbate, and is negative for binding. A member that reacted in every start, or in effect in its lowest structure, is missing. Reactions weren't searched for and no barrier was calculated, so a member with no remark on a lower product may be only metastable too. Members can also differ in their cell, as each one's coverage shows, and unlike surfaces in their slab's thickness and in how fully they're ended. The methods beyond DFT are single points on r²SCAN+rVV10's structures. The RPA takes the whole slab and PBEsol's orbitals, and rSE adds renormalised single excitations. A CCSD(T)-corrected value is RPA+rSE's on the slab, or failing that r²SCAN+rVV10's, plus CCSD(T)'s difference from it on a capped cluster."], "members": [{"member": "bare monoclinic HfO₂(-111)", "note": "0.8 per nm²; Ga bonded to the surface's O at 1.94 Å; in r²SCAN+rVV10 its class is unchecked against measurements; in RPA+rSE its class is unchecked against measurements", "RPA+rSE": -1.56, "RPA": -1.35, "r²SCAN+rVV10": -1.6, "rev-vdW-DF2": -1.21, "RPBE-D3": -1.09, "HSE06-D3": -1.68, "ωB97M-V": -1.62}, {"member": "fluorinated monoclinic HfO₂(-111), with 18.3 F per nm²", "note": "0.8 per nm²; C bonded to the surface's Hf at 2.56 Å, with 3 Hf–O and 4 Hf–F bonds of the slab opened; counted from a metastable form of the clean slab; in r²SCAN+rVV10 its class is unchecked against measurements; in RPA+rSE its class is unchecked against measurements", "RPA+rSE": -0.68, "RPA": -0.72, "r²SCAN+rVV10": -0.83, "rev-vdW-DF2": -0.76, "RPBE-D3": -1.01, "HSE06-D3": -0.97, "ωB97M-V": -0.87}, {"member": "hydroxylated monoclinic HfO₂(-111), with 2.3 terminal OH and 2.3 bridging OH per nm²", "note": "0.8 per nm²; Ga bonded to the surface's O at 2.07 Å; in r²SCAN+rVV10 its class is unchecked against measurements; in RPA+rSE its class is unchecked against measurements", "RPA+rSE": -1.33, "RPA": -1.1, "r²SCAN+rVV10": -1.34, "rev-vdW-DF2": -0.99, "RPBE-D3": -0.95, "HSE06-D3": -1.36, "ωB97M-V": -1.35}], "agreement": {"margin": 0.05, "all methods": {"on_each_member's_sign": {"agree": 3, "disagree": 0}, "on_each_pair's_order": {"agree": 2, "disagree": 1}}, "RPA against RPA+rSE": {"on_each_member's_sign": {"agree": 3, "disagree": 0}, "on_each_pair's_order": {"agree": 3, "disagree": 0}, "mean_difference": 0.133, "mean_absolute_difference_as_percent_of_the_mean_size": 13.4, "mean_absolute_difference_in_changes_between_members_as_percent_of_their_mean_size": 30.7}, "r²SCAN+rVV10 against RPA+rSE": {"on_each_member's_sign": {"agree": 3, "disagree": 0}, "on_each_pair's_order": {"agree": 3, "disagree": 0}, "mean_difference": -0.0667, "mean_absolute_difference_as_percent_of_the_mean_size": 5.6, "mean_absolute_difference_in_changes_between_members_as_percent_of_their_mean_size": 15.9}, "rev-vdW-DF2 against RPA+rSE": {"on_each_member's_sign": {"agree": 3, "disagree": 0}, "on_each_pair's_order": {"agree": 3, "disagree": 0}, "mean_difference": 0.203, "mean_absolute_difference_as_percent_of_the_mean_size": 21.6, "mean_absolute_difference_in_changes_between_members_as_percent_of_their_mean_size": 48.9}, "RPBE-D3 against RPA+rSE": {"on_each_member's_sign": {"agree": 3, "disagree": 0}, "on_each_pair's_order": {"agree": 2, "disagree": 1}, "mean_difference": 0.173, "mean_absolute_difference_as_percent_of_the_mean_size": 33.1, "mean_absolute_difference_in_changes_between_members_as_percent_of_their_mean_size": 90.9}, "HSE06-D3 against RPA+rSE": {"on_each_member's_sign": {"agree": 3, "disagree": 0}, "on_each_pair's_order": {"agree": 3, "disagree": 0}, "mean_difference": -0.147, "mean_absolute_difference_as_percent_of_the_mean_size": 12.3, "mean_absolute_difference_in_changes_between_members_as_percent_of_their_mean_size": 29.5}, "ωB97M-V against RPA+rSE": {"on_each_member's_sign": {"agree": 3, "disagree": 0}, "on_each_pair's_order": {"agree": 3, "disagree": 0}, "mean_difference": -0.09, "mean_absolute_difference_as_percent_of_the_mean_size": 7.6, "mean_absolute_difference_in_changes_between_members_as_percent_of_their_mean_size": 19.3}}}]}